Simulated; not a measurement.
{"material": "I4/m Ti₅Se₄(110) on P6₃/mmc InSe(0001)", "family": "metals on semiconductors and insulators", "design": {"substrate": "InSe", "film": "Ti5Se4", "fit": 1}, "method": "One abrupt interface between two stoichiometric slabs in vacuum, at 0 K, with the film strained to the substrate. Indices are on the axes of each space group's standard setting. Each crystal was relaxed beforehand in r²SCAN+rVV10 in VASP. The learned potential PET-MAD ranked its faces and endings, and with D3 chose the arrangement, and but for magnetic metals and some other magnets set the film's thinning and inner displacements and each slab's far face, which DFT holds as they are. r²SCAN+rVV10 in our DFT code (PAW, 480 eV, dipole correction) relaxed up to 6 Å on each side of the interface, and the same atoms of each slab alone, for up to three pairs of endings. The values are those of the pair with the highest work of separation less the cost of its two cuts, which is the potential's less what the bare slabs gain in DFT. Band edges are those of the unstrained bulk crystals in HSE06, plus any spin–orbit shift from r²SCAN in VASP, lined up by the atoms' potentials in each slab's middle, and followed to the interface along any field there.", "check_against_measurements": {"summary": "The barriers were compared with published measurements on 249 pairs, whatever face was measured and with a pair's two barriers related by its measured gap, and were 0.45 eV off for electrons and 0.53 for holes (root mean square), with the largest misses on wide gaps. Their differences between two substrates under one metal beat predicting none, though for electrons only narrowly without the gaps of over 5 eV, but those between two metals on one substrate didn't: they were 0.44 eV off against 0.38, though 70% of those measured at 0.2 eV or more had the right sign. The works were compared with those of 62 pairs, mostly from liquid drops on ceramics or glass and then raised by 28% (the median by which the solid metals' calculated surface energies exceed their liquids' measured surface tensions), and were 0.76 J/m² too high on average, most of all on nitrides, SiC and diamond, and their differences were worse than predicting none (1.04 against 0.54 J/m²). The dipole is unchecked. Where two metals' barriers were calculated to differ by 0.65 eV or more, the measured difference was typically a third of that, so a ranking of metals is the calculation's, and may not hold in real contacts. The 25 electron barriers that were calculated at 0.6 eV or less, with 1.5 eV or more for holes, were 0.5 eV too low on average. About a fifth of the library was added after this comparison: most of its magnets, ordered alloys and semimetals, every crystal of over 24 atoms, and those with Pr, Nd or a noble gas. Eleven electron barriers with those metals, seven of them Cr's, were then 0.77 eV off, or 0.43 without Cr on BN, which was 2.2 eV too low. Three more were stopped unfinished.", "properties": {"electron barrier": {"bar": "missed, with an error in a change of substrate of 0.63 eV, against a bar of 0.40 and 1.31 for predicting no change", "least_change_taken_as_resolved": "0.65 eV"}, "hole barrier": {"bar": "missed, with an error in a change of substrate of 0.80 eV, against a bar of 0.40 and 1.71 for predicting no change", "least_change_taken_as_resolved": "0.8 eV"}}, "failed": {"a barrier's change between two metals on one substrate": "an error of 0.44 eV, against a bar of 0.40 and 0.38 for predicting no change", "work of separation": "an error in a change of 1.04 J/m², against a bar of 0.45 and 0.54 for predicting no change"}}, "known_limit": "Against measurements of liquid metals on crystals with a gap, this method's works of separation did worse than predicting no change. They are those of ideal, clean faces, and can be many times the measured ones, above all on diamond, SiC and nitrides.", "warnings": ["Nothing tests how far the two crystals would react in time, or whether this interface could be grown. Other faces, endings or oxygen contents can give very different values."], "caution": "Some of these results are doubtful; see the notes after them.", "substrate": {"formula": "InSe", "space_group": "P6_3/mmc", "lattice_lengths_A": [4.026, 4.026, 16.911], "face": "(0001)", "cells_in_the_ending": 1, "outer_planes_before_relaxing": "Se, In at 1.3 Å", "on_the_relaxed_bare_face": "each element's outermost atom lies at a depth of 0.0 Å for Se and 1.3 Å for In", "hse06_gap_eV": 1.12, "r2scan_rvv10_gap_without_spin_orbit_coupling_eV": 0.81, "spin_orbit_coupling_included": true, "bare_ionisation_energy_eV": 5.69, "bare_electron_affinity_eV": 4.57}, "film": {"formula": "Ti5Se4", "space_group": "I4/m", "lattice_lengths_A": [9.658, 9.658, 3.485], "face": "(110)", "cells_in_the_ending": 1, "outer_planes_before_relaxing": "TiSe, Se at 0.8 Å, Ti at 1.8 Å, Ti at 2.3 Å", "on_the_relaxed_bare_face": "each element's outermost atom lies at a depth of 0.0 Å for Se and 0.3 Å for Ti", "note": "The lattice lengths are the unstrained crystal's, and the bare levels the strained film's.", "bare_work_function_eV": 3.67}, "fit": "4 cells of Ti₅Se₄(110) on 7 of InSe(0001), with [001] along [1-100], in 98.2 Å² and 156 atoms; the film is strained by +3.2% and +0.1% in the plane and −0.8% along its normal", "values": {"electron_barrier_eV": -0.35, "hole_barrier_eV": 1.48, "work_of_separation_J_per_m2": 0.36, "shortest_distance_across_A": 2.97, "interface_dipole_eV": -0.55}, "standard_errors": {"electron_barrier_eV": 0.35, "hole_barrier_eV": 0.35, "interface_dipole_eV": 0.35}, "definitions": {"electron_barrier_eV": "The substrate's conduction edge less the Fermi level.", "hole_barrier_eV": "The Fermi level less the substrate's valence edge.", "work_of_separation_J_per_m2": "The energy to part the interface into two relaxed slabs, with the film still strained.", "shortest_distance_across_A": "The shortest distance between an atom of the substrate and one of the film.", "interface_dipole_eV": "How far joining raises the film's levels against the substrate's, from where a common vacuum level puts them.", "standard_errors": "Rough allowances for tied endings, a field in a slab, charge in r²SCAN's bands or a semimetal's gap on the k-mesh. They aren't statistical, and leave out the method's own error."}, "search": ["the learned potential PET-MAD, with D3's dispersion, relaxed 32 placings, and has a work of separation of 0.51 J/m² for this one", "InSe ends, before relaxing and in one cell of its face, in Se, In at 1.3 Å", "Ti₅Se₄ ends, before relaxing and in one cell of its face, in TiSe, Se at 0.8 Å, Ti at 1.8 Å, Ti at 2.3 Å"], "other_endings": [], "bonding": "shortest distance across 2.97 Å (Ti–Se, the film's atom first); contacts within 1.17 times their covalent radii and 0.7 Å of both atoms' shortest: Ti–Se 3.1 per nm² at 2.97–3.12 Å", "structure": {"cell_A": [[0.0, 6.973, 0.0], [-14.09, -3.486, 0.0], [0.0, 0.0, 50.4]], "symbols": "Se In In Se Se In In Se Se In In Se Se In In Se Se In In Se Se In In Se Se In In Se Se In In Se Se In In Se Se In In Se Se In In Se Se In In Se Se In In Se Se In In Se Se In In Se Se In In Se Se In In Se Se In In Se Se In In Se Se In In Se Se In In Se Se Ti Se Ti Ti Ti Se Ti Se Se Ti Se Ti Ti Ti Se Ti Se Se Ti Se Ti Ti Ti Se Ti Se Se Ti Se Ti Ti Ti Se Ti Se Se Ti Se Ti Ti Ti Se Ti Se Se Ti Se Ti Ti Ti Se Ti Se Se Ti Se Ti Ti Ti Se Ti Se Se Ti Se Ti Ti Ti Se Ti Se", "substrate_atoms": 84, "positions_from_the_learned_potential_A": [[-12.07, 2.33, 7.11], [-10.06, 1.17, 8.38], [-10.06, 1.16, 11.18], [-12.08, 2.32, 12.45], [-10.06, 1.16, 15.58], [-12.08, 2.32, 16.84], [-12.08, 2.32, 19.63], [-10.06, 1.16, 20.9], [-12.08, 2.32, 24.03], [-10.04, 1.17, 25.29], [-9.94, 1.09, 28.13], [-12.11, 2.16, 29.19], [-8.04, 2.33, 7.11], [-6.03, 1.17, 8.38], [-6.04, 1.16, 11.18], [-8.05, 2.32, 12.45], [-6.04, 1.16, 15.58], [-8.05, 2.32, 16.84], [-8.05, 2.32, 19.63], [-6.04, 1.16, 20.9], [-8.05, 2.32, 24.03], [-6.05, 1.17, 25.28], [-6.03, 1.29, 28.06], [-7.94, 2.44, 29.54], [-10.06, -1.16, 7.11], [-8.05, 4.66, 8.38], [-8.05, 4.65, 11.18], [-10.06, -1.16, 12.45], [-8.05, 4.65, 15.58], [-10.06, -1.16, 16.84], [-10.06, -1.16, 19.63], [-8.05, 4.65, 20.9], [-10.06, -1.16, 24.03], [-8.05, 4.64, 25.28], [-8.08, 4.67, 28.07], [-10.06, -1.22, 29.42], [-4.02, 2.33, 7.11], [-2.01, 1.17, 8.38], [-2.01, 1.16, 11.18], [-4.03, 2.32, 12.45], [-2.01, 1.16, 15.58], [-4.03, 2.32, 16.84], [-4.03, 2.32, 19.63], [-2.01, 1.16, 20.9], [-4.03, 2.32, 24.03], [-2.0, 1.16, 25.28], [-1.98, 1.05, 28.08], [-3.94, 2.36, 29.26], [-6.03, -1.16, 7.11], [-4.02, 4.66, 8.38], [-4.03, 4.65, 11.18], [-6.04, -1.16, 12.45], [-4.03, 4.65, 15.58], [-6.04, -1.16, 16.84], [-6.04, -1.16, 19.63], [-4.03, 4.65, 20.9], [-6.04, -1.16, 24.03], [-4.04, 4.67, 25.28], [-4.06, 4.72, 28.1], [-6.16, -1.0, 29.38], [-14.08, -1.16, 7.11], [-12.07, -2.32, 8.38], [-12.08, -2.32, 11.18], [0.0, 2.32, 12.45], [-12.08, -2.32, 15.58], [0.0, 2.32, 16.84], [0.0, 2.32, 19.63], [-12.08, -2.32, 20.9], [0.0, 2.32, 24.03], [-12.09, -2.31, 25.29], [-12.05, -2.38, 28.08], [-14.09, -1.34, 29.5], [-2.01, 5.82, 7.11], [-14.08, 1.17, 8.38], [0.0, 4.65, 11.18], [-2.01, 5.81, 12.45], [0.0, 4.65, 15.58], [-2.01, 5.81, 16.84], [-2.01, 5.81, 19.63], [0.0, 4.65, 20.9], [-2.01, 5.81, 24.03], [-0.01, 4.63, 25.26], [-0.09, 4.49, 28.06], [-2.0, 5.73, 29.45], [-7.86, -0.38, 43.29], [-13.02, -0.38, 42.96], [-11.14, 1.36, 42.53], [-8.73, 1.36, 41.55], [-6.41, -0.38, 41.02], [-11.16, -0.38, 40.61], [-8.73, -0.39, 39.63], [-6.85, 1.36, 38.91], [-11.96, 1.36, 38.84], [-7.87, 1.33, 36.55], [-12.98, 1.38, 36.5], [-11.1, -0.35, 35.79], [-8.66, -0.43, 34.78], [-6.39, 1.3, 34.35], [-11.12, 1.4, 33.88], [-8.68, 1.28, 32.86], [-6.77, -0.51, 32.2], [-11.94, -0.32, 32.17], [-0.82, 4.85, 43.29], [-5.97, 4.85, 42.96], [-4.09, -0.38, 42.53], [-1.68, -0.38, 41.55], [-13.46, 1.36, 41.02], [-4.11, 4.85, 40.61], [-1.69, 4.84, 39.63], [-13.9, 3.1, 38.91], [-4.91, -0.38, 38.84], [-0.84, 6.61, 36.57], [-5.94, -0.41, 36.48], [-4.06, 4.81, 35.78], [-1.61, 4.87, 34.8], [-13.43, 3.15, 34.38], [-4.09, -0.42, 33.87], [-1.63, -0.32, 32.89], [-13.84, 1.42, 32.38], [-4.86, 4.73, 32.16], [-7.86, 3.1, 43.29], [-13.02, 3.1, 42.96], [-11.14, -2.13, 42.53], [-8.73, -2.13, 41.55], [-6.41, 3.1, 41.02], [-11.16, 3.1, 40.61], [-8.73, 3.1, 39.63], [-6.85, 4.84, 38.91], [-11.96, -2.12, 38.84], [-7.86, 4.82, 36.55], [-12.98, -2.11, 36.49], [-11.1, 3.13, 35.79], [-8.65, 3.06, 34.77], [-6.38, 4.79, 34.33], [-11.1, -2.08, 33.91], [-8.68, 4.8, 32.84], [-6.85, 3.03, 32.25], [-11.95, 3.2, 32.21], [-0.82, 1.36, 43.29], [-5.97, 1.36, 42.96], [-4.09, 3.1, 42.53], [-1.68, 3.1, 41.55], [-13.46, -2.13, 41.02], [-4.11, 1.36, 40.61], [-1.69, 1.36, 39.63], [-13.9, -0.39, 38.91], [-4.91, 3.11, 38.84], [-0.83, 3.12, 36.56], [-5.93, 3.07, 36.48], [-4.07, 1.32, 35.79], [-1.63, 1.39, 34.81], [-13.43, -0.34, 34.36], [-4.09, 3.04, 33.89], [-1.65, 3.14, 32.87], [-13.86, -2.02, 32.25], [-4.94, 1.29, 32.16]], "relaxed_positions_A": [[-12.07, 2.33, 7.11], [-10.06, 1.17, 8.38], [-10.06, 1.16, 11.18], [-12.08, 2.32, 12.45], [-10.06, 1.16, 15.58], [-12.08, 2.32, 16.84], [-12.08, 2.32, 19.63], [-10.06, 1.16, 20.9], [-12.08, 2.32, 24.03], [-10.04, 1.16, 25.3], [-9.94, 1.12, 28.11], [-12.09, 2.19, 29.17], [-8.04, 2.33, 7.11], [-6.03, 1.17, 8.38], [-6.04, 1.16, 11.18], [-8.05, 2.32, 12.45], [-6.04, 1.16, 15.58], [-8.05, 2.32, 16.84], [-8.05, 2.32, 19.63], [-6.04, 1.16, 20.9], [-8.05, 2.32, 24.03], [-6.05, 1.17, 25.28], [-6.03, 1.28, 28.05], [-7.96, 2.44, 29.49], [-10.06, -1.16, 7.11], [-8.05, 4.66, 8.38], [-8.05, 4.65, 11.18], [-10.06, -1.16, 12.45], [-8.05, 4.65, 15.58], [-10.06, -1.16, 16.84], [-10.06, -1.16, 19.63], [-8.05, 4.65, 20.9], [-10.06, -1.16, 24.03], [-8.05, 4.64, 25.28], [-8.07, 4.68, 28.06], [-10.05, -1.2, 29.38], [-4.02, 2.33, 7.11], [-2.01, 1.17, 8.38], [-2.01, 1.16, 11.18], [-4.03, 2.32, 12.45], [-2.01, 1.16, 15.58], [-4.03, 2.32, 16.84], [-4.03, 2.32, 19.63], [-2.01, 1.16, 20.9], [-4.03, 2.32, 24.03], [-2.0, 1.16, 25.28], [-1.98, 1.08, 28.07], [-3.96, 2.37, 29.25], [-6.03, -1.16, 7.11], [-4.02, 4.66, 8.38], [-4.03, 4.65, 11.18], [-6.04, -1.16, 12.45], [-4.03, 4.65, 15.58], [-6.04, -1.16, 16.84], [-6.04, -1.16, 19.63], [-4.03, 4.65, 20.9], [-6.04, -1.16, 24.03], [-4.03, 4.66, 25.3], [-4.06, 4.73, 28.1], [-6.14, -1.01, 29.36], [-14.08, -1.16, 7.11], [-12.07, -2.32, 8.38], [-12.08, -2.32, 11.18], [0.0, 2.32, 12.45], [-12.08, -2.32, 15.58], [0.0, 2.32, 16.84], [0.0, 2.32, 19.63], [-12.08, -2.32, 20.9], [0.0, 2.32, 24.03], [-12.08, -2.32, 25.29], [-12.06, -2.37, 28.08], [-14.09, -1.32, 29.47], [-2.01, 5.82, 7.11], [-14.08, 1.17, 8.38], [0.0, 4.65, 11.18], [-2.01, 5.81, 12.45], [0.0, 4.65, 15.58], [-2.01, 5.81, 16.84], [-2.01, 5.81, 19.63], [0.0, 4.65, 20.9], [-2.01, 5.81, 24.03], [-0.01, 4.63, 25.28], [-0.08, 4.51, 28.07], [-2.0, 5.76, 29.42], [-7.88, -0.39, 43.34], [-13.04, -0.39, 43.01], [-11.16, 1.36, 42.58], [-8.75, 1.36, 41.6], [-6.43, -0.39, 41.07], [-11.18, -0.39, 40.66], [-8.75, -0.39, 39.68], [-6.87, 1.35, 38.96], [-11.98, 1.36, 38.89], [-7.89, 1.34, 36.58], [-12.99, 1.38, 36.48], [-11.12, -0.35, 35.81], [-8.71, -0.42, 34.82], [-6.39, 1.31, 34.37], [-11.07, 1.4, 33.89], [-8.66, 1.29, 32.9], [-6.78, -0.48, 32.32], [-11.93, -0.33, 32.18], [-0.84, 4.84, 43.34], [-5.99, 4.84, 43.01], [-4.11, -0.39, 42.58], [-1.7, -0.39, 41.6], [-13.48, 1.36, 41.07], [-4.13, 4.84, 40.66], [-1.71, 4.84, 39.68], [-13.92, 3.1, 38.96], [-4.93, -0.38, 38.89], [-0.85, 6.61, 36.6], [-5.95, -0.41, 36.47], [-4.08, 4.82, 35.8], [-1.67, 4.87, 34.83], [-13.44, 3.15, 34.4], [-4.03, -0.42, 33.88], [-1.61, -0.34, 32.92], [-13.85, 1.41, 32.44], [-4.86, 4.75, 32.19], [-7.88, 3.1, 43.34], [-13.04, 3.1, 43.01], [-11.16, -2.13, 42.58], [-8.75, -2.13, 41.6], [-6.43, 3.1, 41.07], [-11.18, 3.1, 40.66], [-8.75, 3.1, 39.68], [-6.87, 4.84, 38.96], [-11.98, -2.13, 38.89], [-7.89, 4.81, 36.58], [-12.99, -2.11, 36.47], [-11.12, 3.12, 35.81], [-8.71, 3.07, 34.8], [-6.39, 4.8, 34.36], [-11.06, -2.09, 33.91], [-8.67, 4.81, 32.88], [-6.84, 3.04, 32.34], [-11.95, 3.18, 32.23], [-0.84, 1.36, 43.34], [-5.99, 1.36, 43.01], [-4.11, 3.1, 42.58], [-1.7, 3.1, 41.6], [-13.48, -2.13, 41.07], [-4.13, 1.36, 40.66], [-1.71, 1.35, 39.68], [-13.92, -0.39, 38.96], [-4.93, 3.1, 38.89], [-0.85, 3.12, 36.59], [-5.94, 3.08, 36.47], [-4.09, 1.32, 35.81], [-1.68, 1.38, 34.84], [-13.43, -0.36, 34.38], [-4.03, 3.05, 33.91], [-1.63, 3.13, 32.91], [-13.86, -2.05, 32.34], [-4.92, 1.31, 32.19]], "largest_force_eV_per_A": 0.043}, "notes_on_the_results": {"warnings": ["The Fermi level has reached r²SCAN's own conduction band, whose carriers hold it back, so the barriers are less sure. The edges are read just behind the relaxed atoms.", "A negative barrier's size isn't reliable, since the edges were corrected after the charge had settled, and the k-mesh misses the band's extremum. It means that there is little or no barrier, and that the other is about the gap."]}, "run_times": ["structure search with the learned potential PET-MAD and D3 (156 atoms): 218 s on 16 vCPUs (AMD EPYC).", "r²SCAN+rVV10 potentials and edges of a bulk crystal in our DFT code (8 atoms): 8 s on 16 vCPUs (Intel Xeon).", "HSE06 band edges of a bulk crystal in our DFT code (8 atoms): 14 s on 16 vCPUs (Intel Xeon).", "r²SCAN+rVV10 relaxation of a slab in our DFT code, 3 runs (72 to 156 atoms): 73 to 877 s each on 16 vCPUs (AMD EPYC, Intel Xeon).", "r²SCAN+rVV10 single point of a slab in our DFT code (156 atoms): 480 s on 60 vCPUs (Intel Xeon).", "r²SCAN+rVV10 single point of a slab in our DFT code, 2 runs (72 to 84 atoms): 44 to 183 s each on 16 vCPUs (AMD EPYC, Intel Xeon)."]}